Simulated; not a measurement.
{"property": "nucleation of a metal on a surface: a small cluster, flat against heaped", "metal": "Ru", "atoms": 4, "substrate": "bare MgO(100)", "series": ["Ru clusters on bare MgO(100), by the number of atoms", "Clusters of 4 atoms on bare MgO(100), by the metal", "Clusters of 4 Ru atoms, by the substrate"], "slab": "The slab was cut from the bulk crystal, with 3 planes, of which the lowest is held. Its back is bare and relaxed. Its cell has 96 atoms.", "method": "Plane-wave PAW DFT, with a dipole correction, a 2×2 k-mesh shifted off Γ and 0.03 eV of Gaussian smearing, from which the energies are extrapolated to none. r²SCAN+rVV10 (cutoff 570 eV) chose the structures. PBEsol (510 eV) and rev-vdW-DF2 (510 eV) relaxed those again wherever they give a value, with no wider search. All are on r²SCAN+rVV10's lattice. HSE06+D3(BJ) (510 eV) gives single points on r²SCAN+rVV10's structures. In the DFT code each final energy had a search for lower electronic states with collinear spins, which doesn't try every magnetic order. There is no spin–orbit, zero-point or thermal term, and no vibrations were calculated. The free atom is in each method's lowest state, which needn't be the real atom's.", "search": "The learned potentials PET-MAD-S v1.6.0 and PET-OMat-S v1.0.0 (with D3) and a third one relaxed 490 random, grown and altered starts, and any that split or came within 4.3 Å of its periodic image was dropped. r²SCAN+rVV10 at 450 eV on a 1×1 k-mesh shifted off Γ began to relax 19 of their low structures, and went on with 7, of which 3 had the full settings. A potential also chose some of the relaxations' steps, but every structure here ends on DFT's own forces (at most 0.06 eV/Å, or 0.08 in the other relaxed methods).", "definitions": "A cluster is heaped if an atom sits on top of others, or stands over 1.2 Å above one and clearly further from the slab, so an upright one counts. Any other is called flat, and can be tilted, puckered or even three-dimensional. Either may be a saddle. One under which a bond of the slab has parted counts apart, as reacted. Reactions, alloying and defects weren't searched for. But for their difference, the energies are of the lower of flat and heaped, and a positive binding is a gain.", "known_errors": "This method missed our own marks against measurements. In r²SCAN+rVV10, dimers' binding on metals had a median error of 47% (0.09 eV; always guessing the measured median gives 34%), too strong in 6 of 14, with the right sign in 10 of 11 changes over 0.1 eV. Lone atoms' binding, nearly all on metals, had a median error of 26% (0.53 eV; always guessing the measured median gives 15%), too strong in 21 of 26, with the right sign in 48 of 62 changes over 0.1 eV. Whether the flat cluster of six is the lower gave the observed wetting in 50 of 59 pairs, and wrongly said 'wets' in 9 and 'does not wet' in 0, while guessing that metals alone are wetted gets 50. No nitride, silica or passivated face was among these. A search of twice the effort from another seed, on 25 random pairs of this sort, ended over 0.1 eV lower for 8 of 129 structures and as much higher for 1 (by at most 1.2 eV, or 11% of that one's binding against free atoms). It found 6 forms that the first hadn't, and missed 3. With a denser mesh (and a metal one layer thicker) or a wider sheet, the binding per atom of 12 clusters of four against free atoms moved by at most 0.09 eV (2%). Heaped less flat moved by at most 0.11 eV (10% of its mean size), but for one case whose new search missed the lowest heap, by 2.0 eV.", "doubts": ["Some of these results are doubtful; see the notes after them."], "energies_eV": {"heaped less flat, for the whole cluster (positive if flat is lower)": {"r²SCAN+rVV10": -0.11, "PBEsol": 0.84, "rev-vdW-DF2": 0.68, "HSE06+D3(BJ)": -0.35}, "binding per atom, against lone adatoms": {"r²SCAN+rVV10": 2.09, "PBEsol": 2.66, "rev-vdW-DF2": 2.43, "HSE06+D3(BJ)": 1.64}, "binding of the last atom, against a lone adatom": {"r²SCAN+rVV10": 2.88, "PBEsol": 4.21, "rev-vdW-DF2": 3.72}, "energy per atom over the bulk metal": {"r²SCAN+rVV10": 3.25, "PBEsol": 3.43, "rev-vdW-DF2": 3.29}, "binding per atom, against free atoms": {"r²SCAN+rVV10": 3.42, "PBEsol": 4.34, "rev-vdW-DF2": 3.87, "HSE06+D3(BJ)": 2.93}, "binding against two clusters, of 2 and 2 atoms": {"r²SCAN+rVV10": 3.19, "PBEsol": 4.4, "rev-vdW-DF2": 3.99, "HSE06+D3(BJ)": 2.3}}, "agreement_on_the_sign": {"heaped less flat, for the whole cluster (positive if flat is lower)": "the methods disagree", "binding per atom, against lone adatoms": "all 4 methods agree"}, "structures_in_r²SCAN+rVV10": {"surface_cell_ang": [[11.87, 0.0], [0.0, 11.87]], "flat": {"shape": "planar", "raised_atoms": 0, "distances_between_neighbours_ang": [2.3, 2.3, 2.3, 2.3, 3.19], "each_atom's_nearest_in_the_slab_ang": ["O 2.15", "O 2.15", "O 2.15", "O 2.16"], "heights_over_the_clean_slab's_highest_atom_but_H_ang": [2.05, 2.05, 2.11, 2.11], "largest_move_of_a_slab_atom_but_H_ang": 0.11, "bader_charge_e": -0.57, "atoms'_Hirshfeld_moments_muB": [1.2, 1.2, 1.6, 1.6], "moment_of_the_cell_muB": 6.0, "highest_filled_and_lowest_empty_level_on_the_mesh_from_the_vacuum_eV": [-4.17, -3.5], "binding_within_the_cluster_lifted_off_and_frozen_eV": 10.3, "binding_of_that_frozen_cluster_to_the_slab_eV": 3.28, "distance_to_its_periodic_image_ang": 9.6, "atoms_from_its_middle_ang": ["Ru -1.13 1.13 -0.03", "Ru 1.13 -1.13 -0.03", "Ru 1.17 1.17 0.03", "Ru -1.17 -1.17 0.03"], "nearest_slab_atoms_ang": ["O 1.54 -1.54 -2.09", "O -1.54 1.54 -2.09", "O 1.52 1.52 -2.07", "O -1.52 -1.52 -2.07", "Mg 0.00 0.00 -2.19", "Mg 0.00 -3.05 -2.06", "Mg -3.05 0.00 -2.06", "Mg 3.05 0.00 -2.06", "Mg 0.00 3.05 -2.06", "Mg 3.01 3.01 -2.10", "Mg -3.01 -3.01 -2.10", "Mg 3.01 -3.01 -2.09", "Mg -3.01 3.01 -2.09"]}, "heaped": {"shape": "three-dimensional", "raised_atoms": 1, "distances_between_neighbours_ang": [2.42, 2.42, 2.45, 2.46, 2.46, 2.94], "each_atom's_nearest_in_the_slab_ang": ["O 2.19", "O 2.10", "O 2.19", "Mg 4.18"], "heights_over_the_clean_slab's_highest_atom_but_H_ang": [2.17, 2.07, 2.17, 4.03], "largest_move_of_a_slab_atom_but_H_ang": 0.13, "bader_charge_e": -0.4, "atoms'_Hirshfeld_moments_muB": [2.4, 2.5, 2.4, 2.0], "moment_of_the_cell_muB": 10.0, "highest_filled_and_lowest_empty_level_on_the_mesh_from_the_vacuum_eV": [-3.95, -3.2], "binding_within_the_cluster_lifted_off_and_frozen_eV": 9.95, "binding_of_that_frozen_cluster_to_the_slab_eV": 3.73, "distance_to_its_periodic_image_ang": 9.4, "atoms_from_its_middle_ang": ["Ru -0.61 1.47 -0.44", "Ru -0.96 -0.95 -0.54", "Ru 1.47 -0.61 -0.44", "Ru 0.10 0.09 1.42"], "nearest_slab_atoms_ang": ["O -1.04 -1.04 -2.64", "O 2.02 -0.95 -2.54", "O -0.96 2.02 -2.53", "Mg 0.59 0.60 -2.70", "Mg -2.55 0.51 -2.56", "Mg 0.51 -2.54 -2.56", "Mg -2.52 -2.52 -2.66", "Mg 3.52 0.57 -2.62", "Mg 0.56 3.53 -2.62"]}}, "states_in_HSE06+D3(BJ)": {"flat": {"moment_of_the_cell_muB": 6.0, "highest_filled_and_lowest_empty_level_on_the_mesh_from_the_vacuum_eV": [-4.4, -2.83]}, "heaped": {"moment_of_the_cell_muB": 10.0, "highest_filled_and_lowest_empty_level_on_the_mesh_from_the_vacuum_eV": [-4.09, -2.52]}, "clean slab": {"band_edges_from_the_vacuum_on_a_2x2_mesh_through_Gamma_eV": [-6.11, -1.22]}, "D3's_part_of_heaped_less_flat_which_can_jump_with_coordination_eV": 0.21}, "lone_adatom": {"binding_against_the_free_atom_eV": {"r²SCAN+rVV10": 1.33, "PBEsol": 1.68, "rev-vdW-DF2": 1.44, "HSE06+D3(BJ)": 1.3}, "in_r²SCAN+rVV10": {"each_atom's_nearest_in_the_slab_ang": ["O 1.95"], "heights_over_the_clean_slab's_highest_atom_but_H_ang": [1.99], "largest_move_of_a_slab_atom_but_H_ang": 0.1, "bader_charge_e": -0.23, "atoms'_Hirshfeld_moments_muB": [1.9], "moment_of_the_cell_muB": 2.0, "highest_filled_and_lowest_empty_level_on_the_mesh_from_the_vacuum_eV": [-3.56, -2.34]}}, "free_atom's_unpaired_electrons": {"r²SCAN+rVV10": 4.0, "PBEsol": 4.0, "rev-vdW-DF2": 4.0, "HSE06+D3(BJ)": 4.0}, "bulk_metal_cohesive_energy_eV": {"r²SCAN+rVV10": 6.67, "PBEsol": 7.77, "rev-vdW-DF2": 7.16}, "clean_slab_in_r²SCAN+rVV10": {"band_edges_from_the_vacuum_on_a_2x2_mesh_through_Gamma_eV": [-5.46, -1.36]}, "other_runs": "Those of the lone adatom, the clean slab and the other references are in this pair's record of two atoms, and each smaller cluster's in its own.", "notes_on_the_results": {"doubts": ["The program questioned the state or energy of the flat cluster in HSE06+D3(BJ) (dispersion_reference_change) and the heaped cluster in HSE06+D3(BJ) (dispersion_reference_change)."]}, "run_times": ["relaxations with a learned potential, and not DFT, 5 runs (100 atoms): 1 to 19 s each on one shared H100.", "search for a cluster's structures on the learned potential PET-MAD-S v1.6.0 (100 atoms): 894 s on 8 vCPUs (AMD EPYC).", "search for a cluster's structures on the learned potential PET-OMat-S v1.0.0 (100 atoms): 444 s on 8 vCPUs (AMD EPYC).", "r²SCAN+rVV10 points of a first look at a cluster, in the DFT code, 7 runs (100 atoms): 357 to 914 s each on 8 vCPUs (AMD EPYC, Intel Xeon).", "r²SCAN+rVV10 points of a first look at a cluster (first steps chosen on PET-MAD-S v1.6.0, corrected to them), in the DFT code, 8 runs (100 atoms): 427 to 918 s each on 8 vCPUs (AMD EPYC, Intel Xeon).", "r²SCAN+rVV10 points of a first look at a cluster (first steps chosen on PET-OMat-S v1.0.0, corrected to them), in the DFT code, 4 runs (100 atoms): 521 to 1,266 s each on 8 vCPUs (AMD EPYC, Intel Xeon).", "r²SCAN+rVV10 points that relax a cluster, in the DFT code, 2 runs (100 atoms): 186 to 385 s each on 8 vCPUs (AMD EPYC, Intel Xeon).", "r²SCAN+rVV10 points that relax a cluster (first steps chosen on PET-OMat-S v1.0.0, corrected to them), in the DFT code, 3 runs (100 atoms): 165 to 696 s each on 8 vCPUs (AMD EPYC, Intel Xeon).", "r²SCAN+rVV10 points that relax a cluster (first steps chosen on PET-MAD-S v1.6.0, corrected to them), in the DFT code, 2 runs (100 atoms): 345 to 724 s each on 8 vCPUs (AMD EPYC, Intel Xeon).", "r²SCAN+rVV10 points that relax a cluster, with the search for lower states (first steps chosen on PET-OMat-S v1.0.0, corrected to them), in the DFT code, 2 runs (100 atoms): 2,047 to 4,807 s each on 16 vCPUs (AMD EPYC, Intel Xeon).", "r²SCAN+rVV10 points that relax a cluster, with the search for lower states (first steps chosen on PET-MAD-S v1.6.0, corrected to them), in the DFT code (100 atoms): 2,810 s on 16 vCPUs (Intel Xeon).", "PBEsol points that relax a cluster, with the search for lower states (first steps chosen on PET-OMat-S v1.0.0, corrected to them), in the DFT code, 2 runs (100 atoms): 427 to 953 s each on 16 vCPUs (Intel Xeon).", "rev-vdW-DF2 points that relax a cluster, with the search for lower states (first steps chosen on PET-OMat-S v1.0.0, corrected to them), in the DFT code, 2 runs (100 atoms): 335 to 850 s each on 16 vCPUs (AMD EPYC).", "HSE06+D3(BJ) single point of a cluster on its slab, with the search for lower states, in the DFT code, 2 runs (100 atoms): 220 to 265 s each on one H200.", "r²SCAN+rVV10 single points of a cluster lifted off its slab, with the search for lower states, in the DFT code, 2 runs (4 atoms): 245 to 674 s each on 8 vCPUs (AMD EPYC, Intel Xeon)."]}